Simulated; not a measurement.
{"formula": "Y3Ta2N6", "space_group": "I4/mmm", "property": "phonon spectrum", "method": {"name": "harmonic phonons by finite displacements in r²SCAN", "program": "Our DFT code for the forces and phonopy 4.13 for the interpolation, with our own scripts for the force constants and sums", "known_error": "In our tests of r²SCAN, 11 of 136 crystals with a measured structure had an imaginary mode, and in 7 crystals whose lowest mode was at 20i to 73i cm⁻¹, VASP's lay within 9 cm⁻¹ of it."}, "notes": ["The force constants are from frozen waves at 10 distinct wavevectors, on a superlattice that is at least 11 Å across.", "The electrons are smeared by 0.15 eV, which weakens any anomaly that comes from the Fermi surface.", "The zone's boundary is listed only where a wave doubles the cell.", "In a metal an imaginary mode can depend on the functional: in our test on a compound without moments, one of about 70i cm⁻¹ in r²SCAN was a real 75 in PBEsol.", "The k-points can move a metal's low modes far: in our tests a denser mesh raised one by half in one metal, and made a large imaginary one real in another.", "The dispersion's lines are in the reciprocal axes of the conventional cell, and run from Γ up to the wave that doubles the primitive cell. A point with * is interpolated, which is least sure for the lowest branches, and can make a real mode imaginary.", "A negative frequency is an imaginary one.", "Wavevectors q are in the reciprocal axes of the conventional cell.", "The values leave out spin–orbit coupling."], "caution": "Some of these results are doubtful; see the notes after them.", "values": {"has_imaginary_modes": true, "most_imaginary_frequency_cm-1": -161, "most_imaginary_at": "q = (1/2, 1/2, 0)", "highest_frequency_cm-1": 959, "optical_frequencies_at_gamma_cm-1": [31, 31, 49, 49, 105, 105, 135, 138, 138, 157, 212, 212, 216, 220, 279, 288, 288, 293, 293, 316, 316, 357, 395, 455, 705, 705, 706, 706, 780, 826], "frequencies_at_zone_boundary_cm-1": {"q = (1/2, 1/2, 0)": [-161, -144, -139, -61, -56, 52, 96, 96, 115, 122, 129, 142, 160, 171, 194, 198, 213, 277, 286, 302, 317, 352, 355, 387, 391, 536, 563, 751, 752, 758, 759, 940, 959], "q = (1/2, 0, 1/2)": [-99, -36, 97, 97, 98, 124, 124, 126, 130, 135, 142, 150, 163, 220, 224, 228, 230, 244, 261, 338, 369, 373, 387, 397, 418, 435, 459, 679, 684, 757, 761, 867, 890], "q = (0, 0, 1)": [23, 23, 41, 41, 64, 64, 69, 69, 92, 109, 150, 150, 175, 198, 214, 214, 243, 279, 286, 286, 292, 292, 316, 316, 357, 381, 442, 705, 705, 706, 706, 767, 830]}, "dispersion_cm-1": {"(ζ, 0, 0)": {"ζ = 0": [0, 0, 0, 31, 31, 49, 49, 105, 105, 135, 138, 138, 157, 212, 212, 216, 220, 279, 288, 288, 293, 293, 316, 316, 357, 395, 455, 705, 705, 706, 706, 780, 826], "ζ = 1/2": [-99, -39, 96, 98, 106, 120, 123, 125, 128, 135, 142, 157, 159, 220, 224, 225, 233, 244, 260, 346, 357, 377, 388, 397, 418, 435, 459, 679, 684, 757, 761, 867, 890], "ζ = 7/12*": [-102, -30, 91, 95, 114, 119, 120, 126, 135, 136, 140, 153, 161, 214, 220, 226, 235, 241, 269, 336, 360, 379, 382, 390, 411, 434, 449, 681, 687, 748, 770, 860, 880], "ζ = 1": [23, 23, 41, 41, 64, 64, 69, 69, 92, 109, 150, 150, 175, 198, 214, 214, 243, 279, 286, 286, 292, 292, 316, 316, 357, 381, 442, 705, 705, 706, 706, 767, 830]}, "(ζ, ζ, 0)": {"ζ = 0": [0, 0, 0, 31, 31, 49, 49, 105, 105, 135, 138, 138, 157, 212, 212, 216, 220, 279, 288, 288, 293, 293, 316, 316, 357, 395, 455, 705, 705, 706, 706, 780, 826], "ζ = 1/4": [-99, -40, 56, 68, 75, 82, 118, 122, 132, 137, 140, 152, 156, 224, 225, 226, 227, 251, 256, 283, 285, 354, 355, 356, 396, 471, 494, 732, 734, 734, 770, 843, 871], "ζ = 1/2": [-161, -144, -139, -61, -56, 52, 96, 96, 115, 122, 129, 142, 160, 171, 194, 198, 213, 277, 286, 302, 317, 352, 355, 387, 391, 536, 563, 751, 752, 758, 759, 940, 959]}, "(0, 0, ζ)": {"ζ = 0": [0, 0, 0, 31, 31, 49, 49, 105, 105, 135, 138, 138, 157, 212, 212, 216, 220, 279, 288, 288, 293, 293, 316, 316, 357, 395, 455, 705, 705, 706, 706, 780, 826], "ζ = 1/2": [22, 22, 33, 33, 52, 52, 55, 91, 91, 124, 145, 145, 174, 196, 213, 213, 236, 279, 287, 287, 292, 292, 316, 316, 357, 388, 449, 705, 705, 706, 706, 773, 829], "ζ = 1": [23, 23, 41, 41, 64, 64, 69, 69, 92, 109, 150, 150, 175, 198, 214, 214, 243, 279, 286, 286, 292, 292, 316, 316, 357, 381, 442, 705, 705, 706, 706, 767, 830]}}, "density_of_states": {"bin_width_cm-1": 50, "percent_of_modes": [2, 9, 16, 7, 11, 7, 6, 10, 2, 2, 2, 0, 0, 1, 7, 4, 2, 2, 1, 0], "percent_imaginary": 6.4}, "mean_frequency_cm-1": null, "zero_point_energy_meV_per_atom": null, "vibrational_entropy_J_per_K_mol_atoms": null, "isochoric_heat_capacity_J_per_K_mol_atoms": null}, "structure": {"cell": {"a": 3.992, "c": 18.95}, "sites": [["Y", "2a", 0, 0, 0], ["Y", "4e", 0, 0, 0.1793], ["Ta", "4e", 0, 0, 0.399], ["N", "4e", 0, 0, 0.2972], ["N", "8g", 0, 0.5, 0.0834]], "relaxed_in": "r²SCAN", "starting_structure": "a guess, made by putting other elements into another crystal's structure, and relaxing or resizing it with learned potentials"}, "ground_state": {"method": "r²SCAN", "program": "our DFT code", "energy_above_hull_meV_per_atom": 115, "magnetic_order": "none"}, "notes_on_the_results": {"notes": ["The imaginary modes weren't calculated again with more k-points, although too few can make one where the bands are steep.", "There are imaginary modes at 7 of the 10 wavevectors that were calculated. The lowest calculated mode is 161i cm⁻¹ at q = (1/2, 1/2, 0). It has 80% of its kinetic energy on N and 16% on Y, and moves the atoms mostly perpendicular to c. N moves furthest. So the crystal, as calculated, would distort at 0 K, unless zero-point motion prevents it. Heat can make such a structure stable, which harmonic phonons can't show.", "The sums over the modes don't count as values, since they need every mode to be real. With every imaginary mode, which is 6.4% of all, taken as a real one of the same size, the sums over the zone give a mean frequency of 317 cm⁻¹, a zero-point energy of 59.0 meV per atom, and at 298 K an entropy of 25.7 and a heat capacity of 19.9 J/(K·mol of atoms). The lowest gap in the spectrum runs from 563 to 679 cm⁻¹."]}, "run_times": {"this_property": ["Our DFT code, r²SCAN single point (11 atoms, 1,024 k-points): 28 s on 4 vCPUs (Intel Xeon).", "Our DFT code, r²SCAN single point, 68 runs: from 22 s (11 atoms, 1,024 k-points) to 6.9 min (44 atoms, 256 k-points) on 16 vCPUs, summing to 2.9 h.", "phonopy, phonon spectrum and thermal properties from given force constants (11 atoms): 2 s on 4 vCPUs (AMD EPYC).", "phonopy, phonon density of states from given force constants (11 atoms): 3 s on 4 vCPUs (AMD EPYC).", "phonopy, phonon dispersion from given force constants (11 atoms): 2 s on 4 vCPUs (AMD EPYC).", "Together these used 46 vCPU-hours."]}}